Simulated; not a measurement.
{"property": "local vibrational modes of a defect", "host": "α-quartz SiO₂", "formula": "SiO2", "defect": "B on a site of Si paired with B on a site of Si", "symbol": "B_Si–B_Si", "charge": "-1", "space_group_of_the_host": "P3_221", "series": ["Local modes of B on a site of Si paired with another defect, in α-quartz SiO₂", "Local modes of B_Si–B_Si in α-quartz SiO₂, by charge", "Local modes of B_Si–B_Si(-1) across hosts"], "method": "Every value is calculated by DFT, and not measured, in the plane-wave PAW program VASP 6.6.1, and is in the meta-GGA r²SCAN unless it's under another method's name. The cell has 72 sites, on the lattice of r²SCAN in our DFT code, with one mean-value k-point, a cutoff of 500 eV and the PAW files B_GW, O_GW_new and Si. Its charge has a uniform background, and its forces no correction for that. Each run began with a rough one in PBEsol, from neutral atoms, whose mismatch in charge can set off a BRMIX warning there. The form and spin that it starts from were the lowest at this charge in HSE06, in a search of many sites, shapes and spins in our DFT code, on an earlier build, in which this charge is stable for some Fermi levels. That leaves out states whose carrier spreads into the host's bands. Such a search misses a lower form in about 4% of cases. r²SCAN relaxed that start, and moved each light atom (B#2 and B#1) by ±0.02 Å along three axes. The other force constants began as the perfect supercell's in r²SCAN, with guessed springs for new bonds. Those that a local mode needs were then calculated, by further moves along it, until at least 95% of it lay along calculated moves. That analysis is by our own code. To compare methods, the screened hybrid HSE06 and the GGAs PBEsol and RPBE were each set to relax the defect in that cell, and to move it there along the highest of those modes, up to three (only the highest of a degenerate set), allowing for a small change in their shape. All keep that one lattice. Each method's own would change its values. There is no dispersion term, spin–orbit coupling, temperature or zero-point expansion of the lattice.", "lab_check": "For modes of heavier atoms, r²SCAN passed a check against 45 measured lines in semiconductors, with none in an oxide. It found no mode for one. Its harmonic values of the rest were 2.0% off on average and 9% at worst, and its changes between defects in one host were 8% off, with the right sign in 269 of the 270 that were over 3%. HSE06 was about 2% off, and PBEsol and RPBE 3 to 4% too low. Over both H and heavier atoms, 45 isotope shifts were 4.6% off. Most of the measured lines were read in abstracts, reviews and tables, and no mode in a gap of the host's bands was among them.", "known_error": "In 95 defects in oxides, nitrides and other crystals with wide gaps, a cell of about twice this size changed local modes by 0.5% on average and 2.6% at most, but for one that relaxed otherwise. A 2×2×2 k-mesh changed those of about 120 defects by 0.2% on average and 3% at most. Harder PAW files at 950 eV changed 115 defects' modes by 0.5% on average and 7% at most. Moving every atom changed three defects' by at most 0.2%. A mode near a band's edge can count as local in one cell and not in another, and one can be missed if it's weakly localised, above all in a gap, or if it lies mostly on a displaced neighbour. Under 1,000 cm⁻¹ HSE06's values, which come from its forces, are now and then rough. ", "definitions": "A local mode here lies outside the perfect crystal's phonon bands (over 1% above their top, or in a gap and 2.5% clear of them), and has at least 30% of its kinetic energy on the light atoms and their neighbours. The defect's other atoms may have modes of their own, which are given apart, and only where they were calculated and lie over 2% above the bands. The point group is that of the atoms within about 3 Å of the defect, to 0.05 Å. Modes that it makes degenerate are given as one, at their mean, since the cell's shape and its k-points can split them, and can lower the point group too. Wavenumbers are harmonic unless they're called anharmonic, and are for each element's commonest isotope. Whether a mode shows in infrared absorption or Raman scattering isn't calculated. A light atom's force constants and own wavenumbers are with every other atom held, along its three principal axes, and aren't lines of a spectrum. Its quartiles are those of the wavenumbers among which its kinetic energy along that axis is shared once all atoms move. Inside the host's bands these are rough, since they rest mostly on the perfect crystal's force constants, and are no sharp lines. A small v is a vacancy.", "structure_in_r²SCAN": {"shape": "One B lies on a 4-fold site of Si, with 4 O at 1.44 to 1.57 Å. One B lies on a 4-fold site of Si, with 4 O at 1.43 to 1.58 Å. Those two atoms are 2.96 Å apart.", "point_group": "C1", "atoms_Å": {"B#1": "0.000 0.000 0.000", "B#2": "2.404 -0.254 1.710", "O#3": "1.912 -1.478 2.253", "O#4": "3.630 -0.494 0.992", "O#5": "-0.899 -0.509 1.005", "O#6": "-0.451 1.249 -0.573", "O#7": "0.310 -0.984 -1.014", "O#8": "2.474 0.818 2.692", "O#9": "1.403 0.306 0.623", "Si#10": "3.407 1.918 3.393", "Si#11": "-1.290 1.924 -1.748", "Si#12": "1.081 -2.147 3.429"}, "largest_force_left_eV/Å": 0.008}, "electrons_in_r²SCAN": {"net_spin_μB": 1, "moments_in_the_atoms'_spheres_μB": {"O#7": 0.09, "O#8": 0.05, "O#9": 0.69}, "least_gap_within_one_spin_at_the_k_point_eV": 1.54, "energies_of_other_net_spins_above_it_unrelaxed_eV": {"3 μB": 6.81}}, "top_of_the_host's_phonon_bands_in_r²SCAN": "1226 cm⁻¹, from the force constants of a perfect cell of 144 sites. Those lack the long-range field of the longest longitudinal optical waves, which may lie higher, or in a gap. Without that field a gap among the optical bands can also close, and a mode in it then isn't listed.", "local_modes": [{"r²SCAN_wavenumber_cm⁻¹": 932, "degeneracy": 1, "lies": "in the gap between the host's phonon bands, from 861 to 1062 cm⁻¹", "shares_of_its_kinetic_energy": {"B#2": 0.33, "B#1": 0.16, "Si#12": 0.14, "O#3": 0.05, "O#5": 0.03, "Si#11": 0.02}, "moves_for_a_longest_of_1": {"B#1": "0.22 0.47 -0.48", "B#2": "0.49 0.79 -0.38", "O#3": "0.14 -0.01 -0.29", "O#4": "0.15 -0.02 -0.13", "O#5": "0.19 -0.16 0.00", "O#6": "-0.11 -0.03 -0.08", "O#7": "-0.02 -0.05 0.06", "O#8": "0.03 0.04 0.12", "O#9": "-0.07 -0.14 0.10", "Si#10": "-0.08 -0.08 -0.08", "Si#11": "0.09 -0.08 0.12", "Si#12": "-0.22 -0.19 0.30"}, "changes_of_bonds_with_those_moves": {"B#2–O#3": 0.83, "B#2–O#4": -0.28, "B#2–O#8": -0.24, "B#2–O#9": -0.3, "B#1–O#5": 0.57, "B#1–O#6": -0.49, "B#1–O#9": -0.14}, "direction_of_B#2's_move": "68° from the c axis", "isotopes_in_r²SCAN": [{"change": "¹⁰B in place of ¹¹B at B#2 and B#1", "wavenumber_cm⁻¹": 953, "shift_cm⁻¹": 20.5}, {"change": "³⁰Si in place of ²⁸Si at Si#12", "wavenumber_cm⁻¹": 928, "shift_cm⁻¹": -4.1}], "by_method_cm⁻¹": {"r²SCAN": 932, "HSE06": 952, "PBEsol": 895, "RPBE": 891}, "methods'_range_as_%_of_their_mean": 6.6}, {"r²SCAN_wavenumber_cm⁻¹": 910, "degeneracy": 1, "lies": "in the gap between the host's phonon bands, from 861 to 1062 cm⁻¹, but so near them that the longest longitudinal optical waves, which the cell lacks, may reach it", "motion": "It's shared by B#1 and B#2.", "shares_of_its_kinetic_energy": {"B#1": 0.38, "B#2": 0.15, "Si#11": 0.11, "Si#12": 0.06, "O#5": 0.05, "O#6": 0.03}, "moves_for_a_longest_of_1": {"B#1": "0.06 -0.86 0.51", "B#2": "0.37 0.36 -0.34", "O#3": "0.11 0.01 -0.15", "O#4": "0.06 0.01 -0.06", "O#5": "-0.20 0.22 -0.03", "O#6": "0.15 0.06 0.17", "O#7": "0.03 0.05 -0.07", "O#8": "-0.03 -0.02 0.05", "O#9": "-0.06 0.06 -0.02", "Si#11": "-0.20 0.13 -0.23", "Si#12": "-0.15 -0.10 0.18"}, "changes_of_bonds_with_those_moves": {"B#2–O#3": 0.47, "B#2–O#4": -0.34, "B#1–O#5": -0.6, "B#1–O#6": 0.9, "B#1–O#7": -0.21, "B#1–O#9": -0.14}, "direction_of_B#1's_move": "59° from the c axis", "isotopes_in_r²SCAN": [{"change": "¹⁰B in place of ¹¹B at B#2 and B#1", "wavenumber_cm⁻¹": 933, "shift_cm⁻¹": 22.4}], "by_method_cm⁻¹": {"r²SCAN": 910, "HSE06": 932, "PBEsol": 875, "RPBE": 871}, "methods'_range_as_%_of_their_mean": 6.9}, {"r²SCAN_wavenumber_cm⁻¹": 884, "degeneracy": 1, "lies": "in the gap between the host's phonon bands, from 861 to 1062 cm⁻¹, but so near them that the longest longitudinal optical waves, which the cell lacks, may reach it", "motion": "It's shared by B#1 and B#2.", "shares_of_its_kinetic_energy": {"B#2": 0.33, "B#1": 0.19, "Si#10": 0.09, "O#8": 0.04, "O#3": 0.03}, "moves_for_a_longest_of_1": {"B#1": "0.46 -0.33 -0.51", "B#2": "0.33 -0.75 -0.58", "O#3": "-0.09 0.16 0.13", "O#4": "0.03 0.18 -0.03", "O#5": "0.14 -0.04 0.01", "O#6": "-0.04 0.10 0.08", "O#7": "0.10 -0.13 0.00", "O#8": "-0.25 -0.11 -0.02", "O#9": "-0.11 0.07 0.05", "Si#10": "0.23 0.20 0.14", "Si#12": "0.08 -0.01 -0.08"}, "changes_of_bonds_with_those_moves": {"B#2–O#3": -0.37, "B#2–O#4": -0.68, "B#2–O#8": 0.81, "B#2–O#9": 0.13, "B#1–O#5": 0.47, "B#1–O#6": 0.29, "B#1–O#7": -0.57, "B#1–O#9": -0.2}, "direction_of_B#2's_move": "55° from the c axis", "isotopes_in_r²SCAN": [{"change": "¹⁰B in place of ¹¹B at B#2 and B#1", "wavenumber_cm⁻¹": 905, "shift_cm⁻¹": 21.5}], "by_method_cm⁻¹": {"r²SCAN": 884, "HSE06": 918, "PBEsol": 829, "RPBE": 826}, "methods'_range_as_%_of_their_mean": 10.6}], "light_atoms_in_r²SCAN": [{"atom": "B#2", "neighbours_Å": {"O#3": 1.427, "O#4": 1.442, "O#8": 1.456, "O#9": 1.58}, "principal_axes": [{"axis": "0.59 0.69 -0.41", "force_constant_eV/Å²": 34.5, "own_wavenumber_cm⁻¹": 923, "quartiles_cm⁻¹": [910, 930, 1070]}, {"axis": "0.38 -0.69 -0.61", "force_constant_eV/Å²": 28.3, "own_wavenumber_cm⁻¹": 836, "quartiles_cm⁻¹": [740, 880, 880]}, {"axis": "0.71 -0.20 0.67", "force_constant_eV/Å²": 14.7, "own_wavenumber_cm⁻¹": 602, "quartiles_cm⁻¹": [500, 630, 690]}]}, {"atom": "B#1", "neighbours_Å": {"O#5": 1.442, "O#6": 1.446, "O#7": 1.447, "O#9": 1.565}, "principal_axes": [{"axis": "-0.20 -0.69 0.69", "force_constant_eV/Å²": 31.4, "own_wavenumber_cm⁻¹": 880, "quartiles_cm⁻¹": [830, 910, 930]}, {"axis": "-0.61 0.64 0.47", "force_constant_eV/Å²": 28.6, "own_wavenumber_cm⁻¹": 841, "quartiles_cm⁻¹": [740, 850, 880]}, {"axis": "0.77 0.33 0.55", "force_constant_eV/Å²": 16.4, "own_wavenumber_cm⁻¹": 637, "quartiles_cm⁻¹": [560, 690, 710]}]}], "bonds_by_method_Å": {"mean from B#2 to O#3, O#4 and O#8": {"r²SCAN": 1.441, "HSE06": 1.432, "PBEsol": 1.456, "RPBE": 1.463}, "mean from B#1 to O#5, O#6 and O#7": {"r²SCAN": 1.445, "HSE06": 1.435, "PBEsol": 1.458, "RPBE": 1.465}}, "host_crystal": {"primitive_cell_Å": ["4.9192 0.0000 0.0000", "-2.4596 4.2602 0.0000", "0.0000 0.0000 5.4160"], "supercell_matrices": {"72 sites": [[-1, -2, -1], [1, 2, -1], [2, 0, -1]]}}, "run_times": ["r²SCAN relaxation, force constants and local modes, in VASP, in the small cell (72 atoms): 6,788 s on 16 vCPUs (AMD EPYC).", "HSE06 relaxation and displacements, in VASP, in the small cell (72 atoms): 2,823 s on 32 vCPUs (AMD EPYC).", "PBEsol relaxation and displacements, in VASP, in the small cell (72 atoms): 592 s on 16 vCPUs (AMD EPYC).", "RPBE relaxation and displacements, in VASP, in the small cell (72 atoms): 521 s on 16 vCPUs (AMD EPYC).", "r²SCAN single point at another spin, in VASP, in the small cell (72 atoms): 139 s on 16 vCPUs (AMD EPYC)."]}